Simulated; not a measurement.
{"formula": "RaCm2Si2S8", "space_group": "Cc", "property": "Bader charges", "method": {"name": "r²SCAN+rVV10, with Bader's analysis of the density", "program": "our DFT code", "known_error": "In our tests on over 100 crystals, our DFT code's and VASP's mean charges of an element differed by 0.01 e in the median, and by about 0.3 e at most, in perchlorates, where our DFT code's match a calculation with all the electrons."}, "notes": ["Sites are numbered by element in the order of the structure's list, and are given only where an element's atoms differ by 0.05 e or more.", "A Bader charge is not an oxidation state: in a salt it's usually smaller, and in an alloy it also counts how the atoms share the space.", "Our own script averages the atoms' charges, and gives any maximum of the density on a bond between two like atoms of a non-metal or metalloid to those atoms.", "The values leave out spin–orbit coupling.", "The remaining notes are on the crystal's structure and ground state.", "Nearly all the compounds of Cm and Ra from which the hull is built are copies of like elements' compounds, so a missing competing phase is likelier than usual.", "The gap in r²SCAN+rVV10 is typically 20 to 30% too narrow, by our tests.", "With spin–orbit coupling a gap in r²SCAN+rVV10 is usually too narrow, so it needn't be nearer the real one than the gap without.", "r²SCAN+rVV10 can choose the wrong magnetic order, or give one to a crystal that really has none."], "caution": "The crystal's structure or ground state is in some doubt; see the notes after the results.", "structure": {"cell": {"a": 15.289, "b": 9.32, "c": 10.229, "beta": 119.1}, "sites": [["Ra", "4a", 0, 0.0622, 0], ["Cm", "4a", 0.1632, 0.4032, 0.5081], ["Cm", "4a", 0.318, 0.061, 0.0159], ["Si", "4a", 0.2371, 0.2687, 0.24], ["Si", "4a", 0.3996, 0.2209, 0.7741], ["S", "4a", 0.1684, 0.2699, 1.0007], ["S", "4a", 0.1678, 0.146, 0.3443], ["S", "4a", 0.2282, 0.4826, 0.3027], ["S", "4a", 0.2508, 0.1467, 0.706], ["S", "4a", 0.3769, 0.1719, 0.311], ["S", "4a", 0.3792, 0.4233, 0.6722], ["S", "4a", 0.4814, 0.2153, 0.0137], ["S", "4a", 0.4852, 0.0923, 0.7088]], "relaxed_in": "r²SCAN+rVV10", "starting_structure": "a guess, made by putting other elements into another crystal's structure, with its cell estimated from like compounds, by learned potentials and a fit to DFT's volumes"}, "values": {"mean_charges_e": {"Ra": 1.57, "Cm": 1.92, "Si": 2.69, "S": -1.35}, "charges_of_unlike_sites_e": {"S1": -1.36, "S2": -1.36, "S3": -1.32, "S4": -1.35, "S5": -1.36, "S6": -1.38, "S7": -1.36, "S8": -1.32}, "mean_basin_volumes_Å3": {"Ra": 30.3, "Cm": 19.9, "Si": 5.5, "S": 29.6}}, "ground_state": {"method": "r²SCAN+rVV10", "program": "our DFT code", "energy_above_hull_meV_per_atom": 4, "magnetic_order": "ferromagnetic", "kind_of_order_is_decided_in_this_method": false}, "notes_on_the_results": {"notes": ["The remaining notes are on the crystal's structure and ground state.", "The magnetic order is undecided, since the lowest states are too close to rank with confidence."]}, "run_times": {"this_property": ["Our DFT code, r²SCAN+rVV10 single point with Bader charges (26 atoms, 80 k-points, spin-polarised): 4.8 min on 16 vCPUs (Intel Xeon)."]}}